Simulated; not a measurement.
{"formula": "In5GaS6", "space_group": "P2_1/m", "property": "phonon spectrum", "method": {"name": "harmonic phonons by finite displacements in r²SCAN", "program": "Our DFT code for the forces and phonopy 4.13 for the interpolation, with our own scripts for the force constants and sums", "known_error": "In our tests of r²SCAN, 11 of 136 crystals with a measured structure had an imaginary mode, and in 7 crystals whose lowest mode was at 20i to 73i cm⁻¹, VASP's lay within 9 cm⁻¹ of it."}, "notes": ["The force constants are from frozen waves at 8 distinct wavevectors, on a superlattice that is at least 7 Å across.", "The LO–TO splitting is from Born charges and ε∞ found by perturbation theory in our DFT code with r²SCAN.", "The zone's boundary is listed only where a wave doubles the cell.", "The dispersion's lines are in the reciprocal axes of the conventional cell, and run from Γ up to the wave that doubles the primitive cell. A point with * is interpolated, which is least sure for the lowest branches, and can make a real mode imaginary. At ζ = 0 the longitudinal modes have their shift for that direction. On a superlattice under 10 Å across, a low mode with * can be off by half or more, as one was in our test of HfVGe.", "A negative frequency is an imaginary one.", "Wavevectors q are in the reciprocal axes of the conventional cell.", "The remaining notes are on the crystal's structure and ground state.", "The gap in r²SCAN is typically 20 to 30% too narrow, by our tests."], "caution": "Some of these results are doubtful; see the notes after them.", "structure": {"cell": {"a": 8.831, "b": 3.923, "c": 17.421, "beta": 93.78}, "sites": [["In", "2e", 0.0364, 0.25, 0.1251], ["In", "2e", 0.1116, 0.25, 0.6182], ["In", "2e", 0.3124, 0.25, 0.5005], ["In", "2e", 0.657, 0.25, 0.9514], ["In", "2e", 0.7582, 0.25, 0.1863], ["Ga", "2e", 0.3311, 0.25, 0.2907], ["S", "2e", 0.0588, 0.25, 0.3646], ["S", "2e", 0.1649, 0.25, 1.0007], ["S", "2e", 0.3124, 0.25, 0.7326], ["S", "2e", 0.5342, 0.25, 0.087], ["S", "2e", 0.5965, 0.25, 0.5762], ["S", "2e", 0.7945, 0.25, 0.8212]], "relaxed_in": "r²SCAN", "starting_structure": "a guess, made by putting other elements into another crystal's structure, and relaxing or resizing it with learned potentials"}, "values": {"has_imaginary_modes": true, "most_imaginary_frequency_cm-1": -18, "most_imaginary_at": "q = (1/2, 0, 1/2)", "highest_frequency_cm-1": 345, "optical_frequencies_at_gamma_cm-1": [-12, -10, 23, 30, 33, 35, 37, 41, 41, 50, 52, 56, 59, 59, 60, 65, 66, 69, 71, 74, 75, 76, 82, 84, 92, 96, 96, 123, 132, 133, 149, 152, 156, 164, 170, 173, 178, 188, 192, 199, 202, 211, 214, 218, 221, 223, 230, 230, 238, 245, 245, 246, 249, 257, 260, 260, 264, 268, 274, 278, 278, 280, 284, 296, 299, 302, 303, 332, 342], "frequencies_at_zone_boundary_cm-1": {"q = (1/2, 0, 1/2)": [-18, -12, 20, 30, 33, 35, 36, 38, 39, 42, 43, 44, 50, 52, 56, 57, 58, 59, 61, 67, 68, 72, 76, 78, 80, 81, 89, 91, 98, 102, 113, 119, 126, 132, 148, 159, 169, 172, 180, 185, 191, 195, 200, 213, 213, 217, 218, 220, 234, 235, 236, 238, 241, 243, 246, 252, 260, 260, 261, 264, 265, 269, 278, 278, 287, 289, 297, 299, 305, 311, 331, 344], "q = (1/2, 0, 0)": [-18, -12, 19, 31, 35, 35, 36, 36, 39, 41, 45, 46, 48, 51, 52, 58, 59, 61, 62, 65, 69, 72, 76, 78, 80, 82, 87, 95, 98, 103, 108, 122, 126, 132, 148, 159, 170, 172, 180, 185, 190, 195, 201, 212, 213, 216, 218, 219, 232, 237, 238, 238, 241, 245, 246, 250, 257, 260, 260, 264, 268, 272, 278, 278, 284, 290, 296, 302, 303, 311, 332, 344], "q = (0, 0, 1/2)": [-11, -11, 14, 17, 19, 24, 24, 30, 33, 38, 46, 46, 47, 47, 52, 58, 60, 60, 66, 67, 71, 71, 76, 76, 78, 82, 84, 92, 101, 102, 128, 135, 136, 151, 156, 156, 164, 170, 173, 178, 189, 192, 199, 202, 211, 214, 218, 223, 223, 231, 238, 240, 243, 247, 248, 253, 260, 260, 264, 264, 268, 274, 278, 278, 285, 294, 297, 301, 303, 305, 337, 342], "q = (0, 1/2, 1/2)": [24, 24, 47, 47, 56, 56, 61, 61, 61, 61, 65, 65, 67, 67, 69, 69, 71, 71, 76, 76, 88, 88, 92, 92, 100, 100, 113, 113, 120, 120, 127, 127, 145, 145, 166, 166, 177, 177, 181, 181, 185, 185, 208, 208, 215, 215, 224, 224, 229, 229, 247, 247, 249, 249, 257, 257, 264, 264, 274, 274, 278, 278, 291, 291, 299, 299, 307, 307, 320, 320, 326, 326], "q = (0, 1/2, 0)": [25, 25, 47, 47, 56, 56, 58, 58, 62, 62, 64, 64, 67, 67, 69, 69, 72, 72, 76, 76, 88, 88, 92, 92, 100, 100, 113, 113, 120, 120, 127, 127, 145, 145, 166, 166, 177, 177, 181, 181, 185, 185, 208, 208, 215, 215, 224, 224, 229, 229, 248, 248, 249, 249, 257, 257, 264, 264, 274, 274, 278, 278, 291, 291, 299, 299, 307, 307, 320, 320, 326, 326], "q = (1/2, 1/2, 1/2)": [25, 25, 46, 46, 53, 53, 60, 60, 62, 62, 63, 63, 67, 67, 68, 68, 70, 70, 78, 78, 82, 82, 97, 97, 99, 99, 110, 110, 119, 119, 127, 127, 152, 152, 163, 163, 175, 175, 181, 181, 183, 183, 207, 207, 217, 217, 225, 225, 232, 232, 248, 248, 249, 249, 256, 256, 264, 264, 274, 274, 277, 277, 291, 291, 298, 298, 306, 306, 320, 320, 326, 326], "q = (1/2, 1/2, 0)": [26, 26, 46, 46, 52, 52, 60, 60, 63, 63, 64, 64, 65, 65, 68, 68, 70, 70, 78, 78, 82, 82, 97, 97, 99, 99, 111, 111, 118, 118, 128, 128, 152, 152, 164, 164, 175, 175, 181, 181, 183, 183, 207, 207, 217, 217, 225, 225, 231, 231, 248, 248, 250, 250, 255, 255, 264, 264, 274, 274, 277, 277, 292, 292, 298, 298, 306, 306, 320, 320, 326, 326]}, "dispersion_cm-1": {"(ζ, 0, 0)": {"ζ = 0": [-12, -10, 0, 0, 0, 24, 30, 35, 37, 37, 41, 44, 50, 52, 56, 59, 60, 60, 65, 66, 69, 71, 75, 75, 76, 82, 88, 92, 96, 97, 123, 132, 135, 149, 152, 156, 170, 172, 175, 178, 188, 199, 200, 202, 214, 218, 219, 223, 228, 230, 238, 245, 245, 246, 248, 251, 257, 260, 260, 264, 268, 275, 278, 278, 284, 286, 296, 302, 303, 308, 336, 342], "ζ = 1/4*": [-16, -12, 14, 22, 26, 29, 35, 37, 38, 42, 42, 44, 47, 52, 52, 56, 58, 62, 63, 65, 70, 72, 77, 77, 78, 81, 86, 92, 93, 103, 118, 124, 132, 140, 149, 157, 171, 173, 179, 182, 188, 196, 205, 208, 209, 213, 218, 226, 232, 232, 235, 243, 244, 246, 248, 250, 258, 260, 260, 264, 266, 275, 278, 278, 283, 289, 296, 302, 303, 310, 333, 344], "ζ = 1/2": [-18, -12, 19, 31, 35, 35, 36, 36, 39, 41, 45, 46, 48, 51, 52, 58, 59, 61, 62, 65, 69, 72, 76, 78, 80, 82, 87, 95, 98, 103, 108, 122, 126, 132, 148, 159, 170, 172, 180, 185, 190, 195, 201, 212, 213, 216, 218, 219, 232, 237, 238, 238, 241, 245, 246, 250, 257, 260, 260, 264, 268, 272, 278, 278, 284, 290, 296, 302, 303, 311, 332, 344]}, "(0, ζ, 0)": {"ζ = 0": [-10, 0, 0, 0, 23, 30, 30, 33, 35, 37, 41, 41, 50, 52, 56, 59, 59, 60, 65, 66, 69, 71, 74, 75, 76, 82, 84, 92, 96, 96, 123, 132, 133, 149, 152, 156, 164, 170, 173, 182, 188, 192, 199, 211, 214, 218, 221, 222, 223, 230, 234, 238, 245, 245, 249, 253, 257, 260, 264, 268, 273, 274, 278, 280, 284, 296, 299, 302, 303, 314, 332, 342], "ζ = 1/24*": [-13, 5, 14, 14, 22, 30, 32, 33, 37, 37, 40, 43, 52, 53, 56, 59, 60, 61, 64, 67, 69, 74, 75, 76, 77, 83, 84, 92, 95, 97, 123, 131, 133, 149, 152, 156, 164, 170, 172, 183, 188, 191, 200, 210, 213, 218, 222, 222, 224, 230, 235, 239, 245, 245, 250, 253, 257, 261, 264, 268, 273, 274, 279, 280, 284, 296, 299, 302, 303, 314, 332, 342], "ζ = 1/4*": [15, 25, 28, 34, 34, 46, 49, 49, 51, 52, 57, 58, 58, 60, 64, 69, 73, 76, 80, 82, 83, 87, 89, 93, 93, 99, 101, 108, 108, 110, 118, 118, 130, 145, 151, 160, 167, 169, 172, 181, 189, 201, 204, 207, 213, 219, 222, 226, 226, 237, 242, 246, 247, 248, 253, 254, 265, 267, 270, 272, 275, 278, 282, 287, 290, 292, 301, 301, 304, 317, 324, 335], "ζ = 1/2": [25, 25, 47, 47, 56, 56, 58, 58, 62, 62, 64, 64, 67, 67, 69, 69, 72, 72, 76, 76, 88, 88, 92, 92, 100, 100, 113, 113, 120, 120, 127, 127, 145, 145, 166, 166, 177, 177, 181, 181, 185, 185, 208, 208, 215, 215, 224, 224, 229, 229, 248, 248, 249, 249, 257, 257, 264, 264, 274, 274, 278, 278, 291, 291, 299, 299, 307, 307, 320, 320, 326, 326]}, "(0, 0, ζ)": {"ζ = 0": [-12, -10, 0, 0, 0, 24, 30, 35, 37, 38, 41, 43, 50, 52, 56, 59, 59, 60, 65, 66, 69, 71, 75, 76, 79, 82, 85, 92, 96, 106, 131, 132, 135, 152, 155, 156, 164, 170, 173, 178, 188, 192, 199, 202, 211, 214, 218, 223, 224, 230, 238, 240, 245, 245, 246, 257, 260, 260, 261, 264, 268, 276, 278, 278, 284, 295, 296, 301, 303, 305, 337, 342], "ζ = 1/4*": [-12, -11, 8, 10, 14, 21, 30, 32, 35, 38, 43, 44, 49, 52, 52, 57, 59, 61, 66, 67, 71, 71, 74, 76, 79, 82, 85, 92, 98, 105, 129, 134, 135, 152, 155, 156, 164, 170, 173, 178, 188, 192, 199, 202, 211, 214, 218, 223, 223, 230, 238, 240, 244, 246, 246, 255, 260, 260, 263, 264, 268, 275, 278, 278, 284, 294, 297, 301, 303, 305, 337, 342], "ζ = 1/2": [-11, -11, 14, 17, 19, 24, 24, 30, 33, 38, 46, 46, 47, 47, 52, 58, 60, 60, 66, 67, 71, 71, 76, 76, 78, 82, 84, 92, 101, 102, 128, 135, 136, 151, 156, 156, 164, 170, 173, 178, 189, 192, 199, 202, 211, 214, 218, 223, 223, 231, 238, 240, 243, 247, 248, 253, 260, 260, 264, 264, 268, 274, 278, 278, 285, 294, 297, 301, 303, 305, 337, 342]}}, "density_of_states": {"bin_width_cm-1": 20, "percent_of_modes": [1, 5, 10, 12, 8, 5, 3, 3, 5, 4, 6, 7, 8, 8, 6, 4, 3, 0], "percent_imaginary": 0.4}, "mean_frequency_cm-1": null, "zero_point_energy_meV_per_atom": null, "vibrational_entropy_J_per_K_mol_atoms": null, "isochoric_heat_capacity_J_per_K_mol_atoms": null}, "ground_state": {"method": "r²SCAN", "program": "our DFT code", "energy_above_hull_meV_per_atom": 79, "magnetic_order": "none"}, "notes_on_the_results": {"notes": ["There are imaginary modes at 4 of the 8 wavevectors that were calculated. The lowest calculated mode is 18i cm⁻¹ at q = (1/2, 0, 1/2). It has 90% of its kinetic energy on Ga, and moves the atoms mostly along b. Ga moves furthest. So the crystal would probably distort at 0 K, unless zero-point motion prevents it. Heat can make such a structure stable, which harmonic phonons can't show.", "The optical frequencies at Γ are without the shift of the longitudinal modes, which takes none above the highest.", "The sums over the modes don't count as values, since they need every mode to be real. With every imaginary mode, which is 0.4% of all, taken as a real one of the same size, the sums over the zone give a mean frequency of 164 cm⁻¹, a zero-point energy of 30.5 meV per atom, and at 298 K an entropy of 37.5 and a heat capacity of 23.3 J/(K·mol of atoms)."]}, "run_times": {"this_property": ["Our DFT code, r²SCAN single point, 193 runs: from 16 s (24 atoms, 64 k-points) to 2.4 min (48 atoms, 32 k-points) on 16 vCPUs, summing to 2.7 h.", "Our DFT code, r²SCAN DFPT permittivity and Born charges with their ground state (24 atoms, 42 k-points, further k-points of its own for the field's response): 3.2 min on 16 vCPUs (Intel Xeon).", "phonopy, phonon spectrum and thermal properties from given force constants (24 atoms): 5 s on 4 vCPUs (AMD EPYC).", "phonopy, phonon density of states from given force constants (24 atoms): 2 s on 4 vCPUs (AMD EPYC).", "phonopy, phonon dispersion from given force constants (24 atoms): 2 s on 4 vCPUs (AMD EPYC).", "Together these used 45 vCPU-hours."]}}